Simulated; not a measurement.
{"material": "Fm-3m HfO₂(111) on Pmc2₁ AlGaN₂(010) [wurtzite (10-10)]", "family": "junctions of semiconductors and insulators", "design": {"substrate": "AlGaN2", "film": "HfO2 Fm-3m", "fit": 1}, "method": "One abrupt interface between two stoichiometric slabs in vacuum, at 0 K, with the film strained to the substrate. Indices are on the axes of each space group's standard setting. Each crystal was relaxed beforehand in r²SCAN+rVV10 in VASP. The learned potential PET-MAD ranked its faces and endings, and with D3 chose the arrangement, and but for magnetic metals and some other magnets set the film's thinning and inner displacements and each slab's far face, which DFT holds as they are. r²SCAN+rVV10 in our DFT code (PAW, 480 eV, dipole correction) relaxed up to 6 Å on each side of the interface, and the same atoms of each slab alone, for up to three pairs of endings. The values are those of the pair with the highest work of separation less the cost of its two cuts, which is the potential's less what the bare slabs gain in DFT. Band edges are those of the unstrained bulk crystals in HSE06, plus any spin–orbit shift from r²SCAN in VASP, lined up by the atoms' potentials in each slab's middle, and followed to the interface along any field there.", "check_against_measurements": {"summary": "The valence offsets were compared with published measurements on 103 pairs, whatever face was measured, and the conduction offsets on 40, many of them derived from measured gaps. They were 0.91 and 0.93 eV off (root mean square). Half of the valence offsets were within 0.38 eV, but 19 missed by over 1 eV, and the worst by 3.9 eV. Sorted afterwards, those with a face that is said to be made neutral by a partly filled plane, or with a warning of a field, did no better than predicting no change, and those with a gap of over 6 eV were about 1.2 eV off. The work and the dipole are unchecked. About a fifth of the library was added after this comparison: most of its magnets, ordered alloys and semimetals, every crystal of over 24 atoms, and those with Pr, Nd or a noble gas.", "properties": {"valence offset": {"bar": "missed, with a mean error in a change of 0.92 eV, against a bar of 0.35 and 1.76 for predicting no change", "least_change_taken_as_resolved": "0.95 eV"}, "conduction offset": {"bar": "missed, with a mean error in a change of 0.70 eV, against a bar of 0.35 and 1.42 for predicting no change", "least_change_taken_as_resolved": "0.95 eV"}}}, "known_limit": "Our DFT code often warns that a k-mesh, which is shifted off Γ, lacks the crystal's symmetry. For 107 bulk crystals with that warning, the HSE06 gaps were within 0.1 eV of VASP's. Its effect on the slabs is untested.", "warnings": ["Under this face, AlGaN₂'s ordered cell has planes with unlike shares of Ga and Al, where a random alloy's are alike. So its bare levels and the values belong to this ordering and ending, and needn't be the alloy's.", "AlGaN₂ is a small ordered cell, which stands for a crystal whose mixed atoms are usually disordered. Its gap and band edges may differ from a random one's by a few tenths of an eV.", "Nothing tests how far the two crystals would react in time, or whether this interface could be grown. Other faces, endings or oxygen contents can give very different values."], "caution": "Some of these results are doubtful; see the notes after them.", "substrate": {"formula": "AlGaN2", "space_group": "Pmc2_1", "lattice_lengths_A": [3.141, 5.435, 5.088], "face": "(010)", "cells_in_the_ending": 1, "outer_planes_before_relaxing": "GaN, AlN at 0.9 Å, AlN at 2.7 Å", "on_the_relaxed_bare_face": "each element's outermost atom lies at a depth of 0.0 Å for N, 0.2 Å for Ga and 0.8 Å for Al", "hse06_gap_eV": 4.39, "r2scan_rvv10_gap_without_spin_orbit_coupling_eV": 3.55, "spin_orbit_coupling_included": true, "bare_ionisation_energy_eV": 6.84, "bare_electron_affinity_eV": 2.45}, "film": {"formula": "HfO2", "space_group": "Fm-3m", "lattice_lengths_A": [5.038, 5.038, 5.038], "face": "(111)", "cells_in_the_ending": 1, "outer_planes_before_relaxing": "O, Hf at 0.7 Å, O at 1.5 Å, O at 2.9 Å", "on_the_relaxed_bare_face": "each element's outermost atom lies at a depth of 0.0 Å for O and 0.8 Å for Hf", "note": "The lattice lengths are the unstrained crystal's, and the bare levels the strained film's.", "hse06_gap_eV": 5.43, "r2scan_rvv10_gap_without_spin_orbit_coupling_eV": 4.29, "spin_orbit_coupling_included": true, "bare_ionisation_energy_eV": 8.05, "bare_electron_affinity_eV": 2.62}, "fit": "3 cells of HfO₂(111) on 2 of AlGaN₂(010), with [11-2] along [10-1], in 32.0 Å² and 127 atoms; the film is strained by +1.8% and −4.8% in the plane and +2.1% along its normal", "values": {"valence_offset_eV": -1.21, "conduction_offset_eV": -0.17, "work_of_separation_J_per_m2": 1.73, "shortest_distance_across_A": 1.93, "interface_dipole_eV": -0.0, "alignment": "staggered (type II), with the lower conduction edge in HfO₂ and the higher valence edge in AlGaN₂"}, "standard_errors": {}, "definitions": {"valence_offset_eV": "The film's valence edge less the substrate's.", "conduction_offset_eV": "The film's conduction edge less the substrate's.", "work_of_separation_J_per_m2": "The energy to part the interface into two relaxed slabs, with the film still strained.", "shortest_distance_across_A": "The shortest distance between an atom of the substrate and one of the film.", "interface_dipole_eV": "How far joining raises the film's levels against the substrate's, from where a common vacuum level puts them."}, "search": ["the learned potential PET-MAD, with D3's dispersion, relaxed 32 placings, and has a work of separation of 1.70 J/m² for this one", "AlGaN₂ ends, before relaxing and in one cell of its face, in GaN, AlN at 0.9 Å, AlN at 2.7 Å", "HfO₂ ends, before relaxing and in one cell of its face, in O, Hf at 0.7 Å, O at 1.5 Å, O at 2.9 Å", "AlGaN₂'s indices are on its ordered cell's axes, and its (010) is the (10-10) face of its parent wurtzite"], "other_endings": [], "bonding": "shortest distance across 1.93 Å (O–Ga, the film's atom first); contacts within 1.17 times their covalent radii and 0.7 Å of both atoms' shortest: O–Ga 6.3 per nm² at 1.93–1.98 Å, Hf–N 3.1 per nm² at 2.07 Å", "structure": {"cell_A": [[3.141, 5.088, 0.0], [-3.141, 5.088, 0.0], [0.0, 0.0, 56.0]], "symbols": "Ga N Al N N Al N Ga Ga N Al N N Al N Ga Ga N Al N N Al N Ga Ga N Al N N Al N Ga Ga N Al N N Al N Ga Ga N Al N N Al N Ga Ga N Al N N Al N Ga Ga N Al N N Al N Ga O Hf O O Hf O O Hf O O Hf O O Hf O O Hf O O Hf O O Hf O O Hf O O Hf O O Hf O O Hf O O Hf O O Hf O O Hf O O Hf O O Hf O O Hf O O Hf O O Hf O O Hf O", "substrate_atoms": 64, "positions_from_the_learned_potential_A": [[-0.0, 0.17, 7.36], [0.0, 1.96, 7.15], [-1.57, 7.62, 7.91], [1.57, 4.42, 8.02], [-1.57, 6.98, 9.75], [-1.57, 5.1, 9.84], [-0.0, 4.5, 10.66], [-0.0, 2.53, 10.68], [0.0, 0.0, 12.52], [-0.0, 1.96, 12.55], [1.57, 2.54, 13.42], [1.57, 4.43, 13.46], [-1.57, 6.98, 15.19], [-1.57, 5.09, 15.23], [0.0, 4.51, 16.1], [0.0, 2.55, 16.13], [0.0, 0.0, 17.96], [-0.0, 1.96, 17.99], [1.57, 2.54, 18.86], [1.57, 4.43, 18.9], [-1.57, 6.98, 20.62], [-1.57, 5.09, 20.66], [0.0, 4.51, 21.53], [0.0, 2.55, 21.56], [-3.14, 5.09, 23.38], [-0.0, 1.97, 23.42], [1.57, 2.55, 24.28], [1.59, 4.44, 24.31], [-1.58, 6.96, 26.05], [-1.51, 5.07, 26.1], [0.03, 4.45, 26.89], [-0.02, 2.58, 26.91], [-0.0, 5.26, 7.36], [0.0, 7.05, 7.15], [1.57, 7.62, 7.91], [-1.57, 4.42, 8.02], [1.57, 6.98, 9.75], [1.57, 5.1, 9.84], [-0.0, 9.59, 10.66], [-0.0, 7.62, 10.68], [-0.0, 5.09, 12.52], [-0.0, 7.05, 12.55], [-1.57, 2.54, 13.42], [-1.57, 4.43, 13.46], [1.57, 6.98, 15.19], [1.57, 5.09, 15.23], [0.0, 9.6, 16.1], [-0.0, 7.63, 16.13], [-0.0, 5.09, 17.96], [-0.0, 7.05, 17.99], [-1.57, 2.54, 18.86], [-1.57, 4.43, 18.9], [1.57, 6.98, 20.62], [1.57, 5.09, 20.66], [0.0, 9.6, 21.53], [-0.0, 7.63, 21.56], [0.0, 5.08, 23.39], [-0.0, 7.04, 23.41], [1.56, 7.64, 24.28], [-1.58, 4.44, 24.31], [1.54, 6.97, 26.06], [1.54, 5.08, 26.1], [0.01, 9.64, 26.96], [-0.03, 7.66, 26.9], [0.91, 4.73, 48.85], [0.02, 6.43, 48.0], [-1.14, 4.73, 47.24], [0.01, 6.43, 45.83], [-1.05, 4.73, 45.07], [1.04, 4.73, 44.31], [-0.96, 4.73, 42.85], [1.11, 4.73, 42.09], [0.04, 6.43, 41.33], [1.13, 4.73, 39.88], [0.06, 6.43, 39.12], [-1.0, 4.73, 38.36], [0.09, 6.43, 36.91], [-0.98, 4.73, 36.15], [1.09, 4.73, 35.39], [-0.99, 4.73, 33.98], [1.27, 4.73, 33.32], [0.14, 6.19, 32.37], [1.38, 4.75, 30.07], [0.01, 6.35, 30.27], [-1.16, 4.72, 29.53], [-2.23, 6.43, 48.85], [0.02, 3.04, 48.0], [2.0, 6.43, 47.24], [0.01, 3.04, 45.83], [2.09, 6.43, 45.07], [-2.1, 6.43, 44.31], [2.18, 6.43, 42.85], [-2.03, 6.43, 42.09], [0.04, 3.04, 41.33], [-2.01, 6.43, 39.88], [0.06, 3.04, 39.12], [2.14, 6.43, 38.36], [0.09, 3.04, 36.91], [2.16, 6.43, 36.15], [-2.05, 6.43, 35.39], [-0.87, 1.43, 33.89], [-1.98, 6.38, 33.12], [0.16, 3.31, 32.34], [-1.84, 6.76, 30.98], [0.03, 3.11, 30.24], [-0.16, 1.76, 28.7], [0.91, 8.12, 48.85], [0.02, 9.82, 48.0], [-1.14, 8.12, 47.24], [0.01, 9.82, 45.83], [-1.05, 8.12, 45.07], [1.04, 8.12, 44.31], [-0.96, 8.12, 42.85], [1.11, 8.12, 42.09], [0.04, 9.82, 41.33], [1.13, 8.12, 39.88], [0.06, 9.82, 39.12], [-1.0, 8.12, 38.36], [0.09, 9.82, 36.91], [-0.98, 8.12, 36.15], [1.09, 8.12, 35.39], [-0.88, 8.04, 33.9], [1.16, 8.17, 33.11], [0.07, 9.81, 32.4], [1.37, 7.73, 30.98], [0.05, 9.87, 29.03], [-0.22, 7.73, 28.81]], "relaxed_positions_A": [[-0.0, 0.17, 7.36], [0.0, 1.96, 7.15], [-1.57, 7.62, 7.91], [1.57, 4.42, 8.02], [-1.57, 6.98, 9.75], [-1.57, 5.1, 9.84], [-0.0, 4.5, 10.66], [-0.0, 2.53, 10.68], [0.0, 0.0, 12.52], [0.0, 1.96, 12.55], [1.57, 2.54, 13.42], [1.57, 4.43, 13.46], [-1.57, 6.98, 15.19], [-1.57, 5.09, 15.23], [0.0, 4.51, 16.1], [0.0, 2.55, 16.13], [0.0, 0.0, 17.96], [0.0, 1.96, 17.99], [1.57, 2.54, 18.86], [1.57, 4.43, 18.9], [-1.57, 6.98, 20.62], [-1.57, 5.09, 20.66], [0.0, 4.51, 21.53], [0.0, 2.55, 21.56], [-3.14, 5.09, 23.39], [-0.0, 1.96, 23.42], [1.57, 2.55, 24.28], [1.59, 4.44, 24.32], [-1.58, 6.97, 26.06], [-1.51, 5.08, 26.11], [0.03, 4.46, 26.93], [-0.02, 2.59, 26.91], [-0.0, 5.26, 7.36], [0.0, 7.05, 7.15], [1.57, 7.62, 7.91], [-1.57, 4.42, 8.02], [1.57, 6.98, 9.75], [1.57, 5.1, 9.84], [-0.0, 9.59, 10.66], [-0.0, 7.62, 10.68], [0.0, 5.09, 12.52], [0.0, 7.05, 12.55], [-1.57, 2.54, 13.42], [-1.57, 4.43, 13.46], [1.57, 6.98, 15.19], [1.57, 5.09, 15.23], [0.0, 9.6, 16.1], [0.0, 7.63, 16.13], [0.0, 5.09, 17.96], [0.0, 7.05, 17.99], [-1.57, 2.54, 18.86], [-1.57, 4.43, 18.9], [1.57, 6.98, 20.62], [1.57, 5.09, 20.66], [0.0, 9.6, 21.53], [0.0, 7.63, 21.56], [0.0, 5.08, 23.39], [-0.0, 7.04, 23.42], [1.56, 7.64, 24.27], [-1.57, 4.44, 24.32], [1.54, 6.98, 26.06], [1.54, 5.08, 26.1], [0.02, 9.63, 26.97], [-0.02, 7.67, 26.9], [0.89, 4.73, 48.85], [0.0, 6.42, 47.99], [-1.16, 4.72, 47.24], [-0.01, 6.42, 45.83], [-1.07, 4.72, 45.06], [1.02, 4.73, 44.3], [-0.98, 4.73, 42.84], [1.1, 4.73, 42.09], [0.03, 6.42, 41.33], [1.12, 4.73, 39.87], [0.05, 6.42, 39.12], [-1.02, 4.73, 38.36], [0.07, 6.42, 36.91], [-1.0, 4.73, 36.15], [1.07, 4.73, 35.39], [-1.0, 4.72, 33.98], [1.26, 4.73, 33.3], [0.12, 6.19, 32.36], [1.36, 4.74, 30.06], [-0.01, 6.34, 30.26], [-1.19, 4.72, 29.56], [-2.25, 6.42, 48.85], [0.0, 3.03, 47.99], [1.98, 6.42, 47.24], [-0.01, 3.03, 45.83], [2.07, 6.42, 45.06], [-2.12, 6.42, 44.3], [2.16, 6.42, 42.84], [-2.05, 6.42, 42.09], [0.03, 3.03, 41.33], [-2.02, 6.42, 39.87], [0.05, 3.03, 39.12], [2.12, 6.42, 38.36], [0.07, 3.03, 36.91], [2.14, 6.42, 36.15], [-2.07, 6.42, 35.39], [-0.88, 1.42, 33.89], [-1.98, 6.38, 33.1], [0.14, 3.31, 32.33], [-1.84, 6.77, 30.99], [0.02, 3.1, 30.22], [-0.17, 1.75, 28.7], [0.89, 8.12, 48.85], [0.0, 9.81, 47.99], [-1.16, 8.12, 47.24], [-0.01, 9.81, 45.83], [-1.07, 8.12, 45.06], [1.02, 8.12, 44.3], [-0.98, 8.12, 42.84], [1.1, 8.12, 42.09], [0.03, 9.81, 41.33], [1.12, 8.12, 39.87], [0.05, 9.81, 39.12], [-1.02, 8.12, 38.36], [0.07, 9.81, 36.91], [-1.0, 8.12, 36.15], [1.07, 8.12, 35.39], [-0.9, 8.04, 33.9], [1.16, 8.16, 33.08], [0.06, 9.8, 32.38], [1.36, 7.7, 30.99], [0.03, 9.86, 29.03], [-0.23, 7.73, 28.81]], "largest_force_eV_per_A": 0.064}, "notes_on_the_results": {"warnings": ["The joined cell has rearranged, moving an atom of O in HfO₂ by 1.2 Å, and another search could end elsewhere."]}, "run_times": ["structure search with the learned potential PET-MAD and D3 (127 atoms): 281 s on 16 vCPUs (AMD EPYC).", "r²SCAN+rVV10 potentials and edges of a bulk crystal in our DFT code, 2 runs (3 to 8 atoms): 5 to 7 s each on 16 vCPUs (AMD EPYC, Intel Xeon).", "HSE06 band edges of a bulk crystal in our DFT code, 2 runs (3 to 8 atoms): 7 to 8 s each on 16 vCPUs (AMD EPYC, Intel Xeon).", "r²SCAN+rVV10 relaxation of a slab in our DFT code, 3 runs (63 to 127 atoms): 57 to 550 s each on 16 vCPUs (AMD EPYC).", "r²SCAN+rVV10 single point of a slab in our DFT code, 3 runs (63 to 127 atoms): 23 to 154 s each on 16 vCPUs (AMD EPYC)."]}